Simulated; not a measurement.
{"reaction": "SiH2Cl2 + BH3 → SiH3Cl + BH2Cl", "what": "Exchange of ligands in the gas: Cl on Si changes places with H on the B of BH3.", "about": "One reaction of two uncharged molecules in the gas. The first is a precursor for atomic layer or chemical vapour deposition, a fragment of one or the product of its earlier exchanges, and the other a co-reactant, etchant, by-product or radical that it may meet. Such reactions run where doses overlap, and are only analogues of those on a surface. The reaction was listed by rule, so the same pair may react faster in another way, and its molecules may never have been made. Each is taken as a monomer, though some, such as BH3 and many of Al's, dimerise. Formulas show which atoms are joined, and no multiple bonds.", "method": {"program": "PySCF 2.15.1, in Gaussian basis sets with density fitting. Elements beyond Kr have scalar-relativistic core potentials, and lighter ones no relativity.", "search": "The learned potential OrbMol-v2 searched each molecule's shapes, conformers and spins. It sought the path from random guesses with the bonds half made, and by drawing the free molecules together, and followed each saddle down on both sides. Isomers of one complex are taken to interconvert freely.", "structures": "The lowest few forms of each molecule and the lowest path's saddles were relaxed in ωB97X-D3(BJ), in def2-TZVP with def2-SVP on C and H. So were that path's intermediates, and the reactants' complex and the deepest one where the potential binds them by over 34 kJ/mol, in one whole spin. That functional also gave the harmonic vibrations (by finite differences), the dipoles, the Mayer bond orders and the Hirshfeld charges, whose free atoms are spherical, spin-restricted Hartree–Fock ones.", "energies": "Single points on those structures in def2-TZVPD, with no counterpoise correction. ωB97M-V is the main method, and each molecule has the spin that is lowest in it. Open shells are unrestricted, and so is a singlet saddle, pair's complex or molecule with a partly filled d shell, where ωB97X-D3(BJ) finds that lower. Those states were tested for stability only in that functional, from which the others start. The d⁰ molecules of Cr, Ru and Os were tested too, unless a doubt says otherwise, but are taken as open shells only where all four functionals prefer that by 8 kJ/mol or more, since exact exchange favours it. Other singlet molecules are restricted and untested. r²SCAN has no exact exchange, and usually puts barriers too low. Spin–orbit coupling is left out, but for the levels of free O, OH and halogen atoms, which are from separate first-order PBE0 runs in our DFT code.", "CCSD(T)": "On restricted Hartree–Fock orbitals with a frozen core, in def2-TZVPP, plus MP2's change on going to def2-QZVPP. It isn't extrapolated to a complete basis. Transition metals' outer s and p shells, and the d shells of Ga to Br and In to I, are correlated in these valence bases with no counterpoise correction, which overbinds their saddles and complexes (by up to 26 kJ/mol, or 39%, in a few tests in MP2).", "thermal_terms": "Ideal gases at 1 bar, of rigid rotors with unscaled harmonic vibrations, each in one conformer. The entropy of modes under about 100 cm⁻¹ is damped by Grimme's formula. All the methods share these terms.", "rates": "Transition-state theory from the free reactants over each saddle, with Eckart's tunnelling. That is in series with their meeting, as hard spheres 5 Å across, and with the products' parting, by detailed balance with such a meeting (or for a single product, with its falling apart at kT/h). They're forward rates, in the limit of high pressure, with any complex in a steady state. An error of 10 kJ/mol changes one eightfold at 300 °C. The shared entropies' error can be tenfold too, and isn't in the spread."}, "known_errors": ["Against measurements on small molecules, ωB97M-V missed three of our five marks. Its reaction enthalpies are off by 7 kJ/mol on average (8%) in 27 cases with no transition metal, which passed, and by 20 (24%) in 14 with one, which missed. Its 16 rates of abstraction are off threefold on average, which passed. Its 12 other rates are off twentyfold, and their changes between like cases by 106%, which missed. The worst are its only two of transition metals: Ti(NMe2)4 with NH3 is ten million times too slow, for no known reason, and Fe(CO)4 with H2, which changes spin, 20,000 times too fast. Its 20 activation energies are off by 7 kJ/mol (42%), which missed. In that order CCSD(T), which lacks that Ti case, is off by 6%, 16%, elevenfold, eightfold and 21%. Four more cases have no calculated rate. Nearly all the rates are of silanes and germanes, and none is of Mo, W, Ru, Rh or Ir, nor of an exchange between centres, a silylation, an addition to an oxo or a transfer of O.", "In 47 random cases with a rate, most of them small, a separate search from other random starts gave one over ten times higher in 1 (2%), by 300,000 times, and over ten times lower in 2.", "DFT refines only the potential's lowest saddle for a stage, unless that fails. "], "molecules": {"SiH2Cl2": {"spin": "singlet", "reacting_bonds": ["Si–Cl 2.04 Å, order 1.18"], "charges_e": ["Si +0.35"], "dipole_D": 1.23, "symmetry_number": 2}, "BH3": {"spin": "singlet", "reacting_bonds": ["B–H 1.20 Å, order 0.98"], "charges_e": ["B +0.18"], "dipole_D": 0.0, "symmetry_number": 6}, "SiH3Cl": {"spin": "singlet", "reacting_bonds": ["Si–H 1.48 Å, order 0.95"], "charges_e": ["Si +0.34"], "dipole_D": 1.34, "symmetry_number": 3}, "BH2Cl": {"spin": "singlet", "reacting_bonds": ["B–Cl 1.74 Å, order 1.32"], "charges_e": ["B +0.17"], "dipole_D": 0.64, "symmetry_number": 2}}, "reaction_enthalpy_at_298_K_kJ_mol": {"ωB97M-V": -4.3, "PW6B95-D3(BJ)": -8.0, "PBE0-D3(BJ)": -8.4, "r²SCAN-D4": -7.3, "CCSD(T)": -5.3, "range": "4.1 kJ/mol, of values near zero", "signs": "agree"}, "of_which_zero_point_kJ_mol": 1.9, "reaction_entropy_at_298_K_J_mol_K": 10.1, "ωB97M-V_reaction_free_energy_at_1_bar_kJ_mol": {"100 °C": -8.0, "200 °C": -8.9, "300 °C": -9.7, "400 °C": -10.5}, "paths": [{"whole_spin": "singlet", "tries": 192, "path": "The lowest found. A lower one may exist.", "stages": [{"saddle_between": "the reactants' complex and the products' complex, by descents in DFT", "imaginary_mode_cm-1": "197i", "enthalpy_over_the_free_reactants_at_298_K_kJ_mol": {"ωB97M-V": 41.7, "PW6B95-D3(BJ)": 26.9, "PBE0-D3(BJ)": 20.5, "r²SCAN-D4": 25.8, "CCSD(T)": 52.3, "range": "31.8 kJ/mol, 95% of their mean size", "signs": "agree"}, "of_which_zero_point_kJ_mol": 14.7, "entropy_at_298_K_J_mol_K": -149.4, "parting": ["Si–Cl 2.31 Å, order 0.64", "B–H 1.26 Å, order 0.61"], "forming": ["Si–H 1.80 Å, order 0.34", "B–Cl 1.94 Å, order 0.76"], "other_bonds_between_the_two": ["Si–B 2.26 Å, order 0.29"], "charge_on_the_first_reactants_atoms_e": 0.11, "structure_Å": "Cl 0.00 0.00 0.00; Si 0.00 -0.54 -1.99; H 1.36 -0.88 -2.44; H -0.90 -1.70 -1.92; Cl 0.11 1.67 -2.66; B -1.17 0.55 -3.59; H -0.49 -0.49 -3.72; H -1.39 0.94 -4.70; H -2.10 0.41 -2.83"}]}], "rates": {"°C": [100, 200, 300, 400], "log10_rate_constant_cm3_per_molecule_and_s": {"ωB97M-V": [-20.0, -18.6, -17.7, -17.0], "PW6B95-D3(BJ)": [-18.0, -17.0, -16.3, -15.8], "PBE0-D3(BJ)": [-17.1, -16.3, -15.7, -15.3], "r²SCAN-D4": [-17.8, -16.9, -16.2, -15.8], "CCSD(T)": [-21.5, -19.8, -18.7, -17.8], "range": [4.4, 3.5, 3.0, 2.5]}, "ωB97M-V_log10_chance_per_collision": [-10.8, -9.5, -8.6, -7.9], "ωB97M-V_limited_at_300_°C_by": "a saddle", "ωB97M-V_tunnelling_factor_at_the_highest_saddle": [1.0, 1.0, 1.0, 1.0]}, "run_times": ["search over shapes, conformers and spins, with the learned potential OrbMol-v2, 4 runs (4 to 5 atoms): 12 to 13 s each on 4 vCPUs (AMD EPYC, Intel Xeon).", "ωB97X-D3(BJ) relaxations and vibrations, and single points in four functionals, in PySCF, 4 runs (4 to 5 atoms): 14 to 66 s each on 4 vCPUs (AMD EPYC).", "search for a reaction's path, with the learned potential OrbMol-v2, 2 runs (9 atoms): 180 to 263 s each on 16 vCPUs (AMD EPYC).", "ωB97X-D3(BJ) saddle search and vibrations, and single points in four functionals, in PySCF (9 atoms): 368 s on 8 vCPUs (Intel Xeon).", "CCSD(T) in a triple-zeta basis, and MP2 in that and a quadruple-zeta one, in PySCF (9 atoms): 179 s on 8 vCPUs (AMD EPYC).", "CCSD(T) in a triple-zeta basis, and MP2 in that and a quadruple-zeta one, in PySCF, 4 runs (4 to 5 atoms): 5 to 63 s each on 4 vCPUs (AMD EPYC)."]}